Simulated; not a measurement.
{"formula": "HfGeSe6", "space_group": "C2/m", "property": "band gap", "method": {"name": "HSE06, without phonons or spin–orbit coupling, but for the values that name the coupling", "program": "dft", "known_error": "In our tests on 27 semiconductors to which it gave under 1 eV, HSE06 missed the measured gap by 0.2 eV on average."}, "notes": ["The change that spin–orbit coupling makes to the gap is from HSE06 made self-consistent with it.", "Coordinates of k are in the reciprocal axes of the conventional cell."], "caution": "The crystal's structure or ground state is in some doubt; see the notes after the results.", "values": {"band_gap_eV": 0.68, "gap_type": "direct", "valence_top_at": "zone-boundary point k = (1, 0, −0.5)", "conduction_bottom_at": "zone-boundary point k = (1, 0, −0.5)", "least_direct_gap_eV": 0.68, "band_gap_with_spin_orbit_eV": 0.65, "least_direct_gap_with_spin_orbit_eV": 0.65}, "structure": {"cell": {"a": 13.458, "b": 3.66, "c": 16.571, "beta": 104.13}, "sites": [["Hf", "4i", 0.2442, 0, 0.2493], ["Ge", "4i", 0.2144, 0, 0.408], ["Se", "4i", 0.1078, 0, 0.0969], ["Se", "4i", 0.1146, 0, 0.6691], ["Se", "4i", 0.1543, 0, 0.8186], ["Se", "4i", 0.3383, 0, 0.9866], ["Se", "4i", 0.3717, 0, 0.5326], ["Se", "4i", 0.4039, 0, 0.7613]], "relaxed_in": "r²SCAN+rVV10", "starting_structure": "a guess, made by putting other elements into a known structure and scaling its cell"}, "ground_state": {"method": "r²SCAN+rVV10", "program": "dft", "energy_above_hull_meV_per_atom": 105, "band_gap_eV": 0.34, "band_gap_with_spin_orbit_eV": 0.33, "magnetic_order": "none"}, "notes_on_the_results": {"notes": ["The remaining notes are on the crystal's structure and ground state.", "The crystal's relaxation moved far from the starting structure."]}, "run_times": {"this_property": ["HSE06 single point with band energies (16 atoms, 48 k-points, bands at 4 k-points): 46 s on 32 vCPUs (AMD EPYC).", "HSE06 single point with band energies (16 atoms, 12 k-points, bands at 1 k-point): 25 s on 16 vCPUs (AMD EPYC).", "HSE06+SOC single point with band energies (16 atoms, 12 k-points, bands at 1 k-point): 1.8 min on 32 vCPUs (AMD EPYC).", "Together these used 90 vCPU-minutes."]}}